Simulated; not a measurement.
{"property": "how strain changes a point defect's energies", "host": "zinc-blende GaAs", "formula": "GaAs", "defect": "Si on a site of As paired with a vacancy of As", "symbol": "Si_As–v_As", "method": "Plane-wave PAW DFT, in a supercell of 256 sites with one k-point away from Γ, Gaussian smearing of 0.01 eV and no symmetry, at 0 K and without vibrations, dispersion or spin–orbit coupling. Each charge starts from its own lowest site, structure and spin, which a search of many sites, rebonded shapes and random moves had found in r²SCAN and HSE06, without strain and with an older build. Other low shapes or spins were tried again here, and any that came lower was taken. HSE06 relaxed the atoms to 0.005 eV/Å without strain, and to 0.01 at each strain of the series. DD-r²SCAN and r²SCAN each moved the atoms again, without strain. Each method has its own lattice and elastic constants, and its cutoff's middle is 390 eV in HSE06, 450 eV in DD-r²SCAN and 450 eV in r²SCAN. DD-r²SCAN is a dielectric-dependent global hybrid on r²SCAN, whose 8.6% of exact exchange is the inverse of r²SCAN's optical permittivity. G₀W₀ gives only the slope of the host's gap, on r²SCAN's orbitals and lattice and among 6×6×6 k-points, and warned that its gap or screening isn't converged. Each relaxed cell was searched for lower electronic states. A strained one starts from the unstrained structure and magnetic order, so another form may come lower under strain. Dipoles come from the stress less the perfect supercell's, averaged over the defect's own symmetry. Charged formation energies have Kumagai and Oba's correction, with r²SCAN's static permittivity and its slope in the strain. Their dipoles take the band edge's own slope, in place of the program's estimated offset.", "known_error": "Against measurements, and as a share of their mean size, HSE06 missed the volumes of 12 dopants in Si, Ge, GaAs and diamond by 20% on average, the pressure shifts of 16 levels in Si, Ge, GaAs and InP by 19%, and the traceless dipoles of 6 defects in Si and diamond by 26%, with every clear sign right. Most of those levels' shifts are largely the band's own. No other host was checked, and so no oxide or nitride.", "definitions": "Strain and stress are positive in tension. The conventional cell's a lies along x and its b in the plane of x and y, and tensors are listed as xx, yy, zz, yz, xz and xy. The elastic dipole is minus the formation energy's slope in the strain, with the atoms' chemical potentials fixed. The relaxation volume is that energy's slope in the pressure, where 1 Å³ is 6.24 meV/GPa. It's the crystal's change of volume at a fixed number of sites. An atom's listed neighbours are only its nearest, and may leave out bonds that are over about a tenth longer. So these volumes and the series leave out the new site that a vacancy's atom may take elsewhere, which its formation volume and enthalpy would include. A charged defect's values depend on where its electrons go, and have the Fermi level tied to the valence band's top unless they name the conduction band. Where a strain splits either edge, dipoles and slopes take its mean, while the series takes the highest valence state and the lowest conduction one. Under biaxial strain the crystal is a film on the named plane with a free face, and under uniaxial stress a bar along the named direction with free sides, both by linear elasticity. Slopes are for the printed orientation under each equivalent plane or direction. The series takes at each sign the one that lowers the energy most, as if the defect could turn. Each charge is oriented and turned by itself, so the difference of two charges' printed slopes needn't be a level's.", "notes": ["At the charge -2: In the search this pair lay above its separated parts at every Fermi level, so it isn't bound, and would last only while they can't move."], "host_crystal": {"space_group": "F-43m", "a_b_c_Å": {"HSE06": [5.684, 5.684, 5.684], "DD-r²SCAN": [5.658, 5.658, 5.658], "r²SCAN": [5.668, 5.668, 5.668]}, "volume_per_atom_Å3": {"HSE06": 22.95, "DD-r²SCAN": 22.64, "r²SCAN": 22.76}, "bulk_modulus_GPa": {"HSE06": 72, "DD-r²SCAN": 75, "r²SCAN": 72}, "elastic_constants_in_HSE06_GPa": {"C11": 117, "C12": 50, "C44": 60}, "band_gap_eV": {"HSE06": 1.28, "DD-r²SCAN": 1.4, "r²SCAN": 0.96}, "gap_under_pressure_meV_per_GPa": {"HSE06": 117.0, "DD-r²SCAN": 113.9, "r²SCAN": 110.7, "G₀W₀": 123.9}, "dipole_to_add_per_unit_charge_for_the_conduction_band_in_HSE06_eV": [8.4, 8.4, 8.4, 0.0, 0.0, 0.0]}, "states": [{"charge": 2, "net_spin_μB": 0, "structure_in_HSE06": {"point_group_within_0.04_Å": "m", "in_words": "One Si has 4 Ga at 2.34 to 2.43 Å, and lies on a site of As, which in the perfect crystal has 4 neighbours at a mean 2.46 Å. A site of As, which in the perfect crystal has 4 neighbours at a mean 2.46 Å, is empty, with 4 Ga at 2.98 to 3.02 Å from its middle. The host's other largest moves are Ga by 0.56 Å, Ga by 0.56 Å, Ga by 0.55 Å and Ga by 0.52 Å.", "nearest_atoms_Å": ["Si 1.43 0.03 -1.43", "Ga 0.32 -1.70 -0.32", "Ga 0.02 1.33 -2.85", "Ga 2.85 1.33 -0.02", "Ga 2.80 -1.43 -2.80", "Ga -3.17 -1.78 3.17", "Ga 0.32 1.72 3.16", "Ga -3.16 1.72 -0.32"]}, "Bader_charges_and_volumes_in_HSE06": "Si -0.26 e and 25.0 Å³; the perfect host's As -0.82 e and 29.4 Å³; the perfect host's Ga +0.82 e and 16.5 Å³", "elastic_dipole_eV": {"HSE06": [9.5, 10.5, 9.5, -0.2, 0.6, 0.2], "DD-r²SCAN": [9.2, 10.4, 9.2, -0.2, 0.7, 0.2], "r²SCAN": [8.9, 10.1, 8.9, -0.2, 0.7, 0.2]}, "relaxation_volume_Å3": {"HSE06": 21.8, "DD-r²SCAN": 20.4, "r²SCAN": 20.6}, "relaxation_volume_with_the_Fermi_level_at_the_conduction_band_Å3": {"HSE06": 59.3, "DD-r²SCAN": 56.9, "r²SCAN": 56.1}, "slopes_of_the_formation_energy": {"meV_per_%_of_biaxial_strain": {"(0 0 1), (1 0 0)": {"HSE06": -120, "DD-r²SCAN": -117, "r²SCAN": -114}, "(0 1 0)": {"HSE06": -100, "DD-r²SCAN": -94, "r²SCAN": -92}}, "meV_per_%_of_strain_under_uniaxial_stress": {"[1 1 0], [0 1 -1]": {"HSE06": -60, "DD-r²SCAN": -59, "r²SCAN": -58}, "[1 -1 0], [0 1 1]": {"HSE06": -57, "DD-r²SCAN": -56, "r²SCAN": -54}, "[1 0 -1]": {"HSE06": -42, "DD-r²SCAN": -39, "r²SCAN": -39}, "[1 0 1]": {"HSE06": -55, "DD-r²SCAN": -53, "r²SCAN": -52}}}}, {"charge": 0, "net_spin_μB": 0, "structure_in_HSE06": {"point_group_within_0.04_Å": "1", "in_words": "One Si has 4 Ga at 2.35 to 2.42 Å, and lies on a site of As, which in the perfect crystal has 4 neighbours at a mean 2.46 Å. A site of As, which in the perfect crystal has 4 neighbours at a mean 2.46 Å, is empty, with 2 Ga at 2.00 to 2.07 Å and 2 Ga at 2.86 to 2.88 Å from its middle. The host's other largest moves are Ga by 0.53 Å, Ga by 0.46 Å, Ga by 0.42 Å and Ga by 0.41 Å.", "nearest_atoms_Å": ["Si 1.43 0.03 -1.43", "Ga -2.78 -1.08 2.47", "Ga -2.79 1.07 0.33", "Ga 0.24 -1.63 -0.26", "Ga -0.01 1.36 -2.78", "Ga 2.84 1.33 -0.03", "Ga 2.79 -1.43 -2.79", "Ga 0.23 1.65 3.08"]}, "Bader_charges_and_volumes_in_HSE06": "Si -0.27 e and 24.4 Å³", "elastic_dipole_eV": {"HSE06": [-1.6, -4.8, -5.8, 5.5, 0.5, 0.0], "DD-r²SCAN": [-1.9, -5.1, -6.2, 5.5, 0.5, 0.0], "r²SCAN": [-2.2, -5.0, -6.1, 5.2, 0.5, 0.0]}, "relaxation_volume_Å3": {"HSE06": -9.1, "DD-r²SCAN": -9.4, "r²SCAN": -9.8}, "slopes_of_the_formation_energy": {"meV_per_%_of_biaxial_strain": {"(0 0 1)": {"HSE06": 15, "DD-r²SCAN": 17, "r²SCAN": 20}, "(0 1 0)": {"HSE06": 34, "DD-r²SCAN": 37, "r²SCAN": 40}, "(1 0 0)": {"HSE06": 93, "DD-r²SCAN": 96, "r²SCAN": 92}}, "meV_per_%_of_strain_under_uniaxial_stress": {"[1 1 0], [1 -1 0]": {"HSE06": 7, "DD-r²SCAN": 8, "r²SCAN": 10}, "[1 0 -1]": {"HSE06": 22, "DD-r²SCAN": 24, "r²SCAN": 25}, "[0 1 1]": {"HSE06": -10, "DD-r²SCAN": -9, "r²SCAN": -7}, "[0 1 -1]": {"HSE06": 101, "DD-r²SCAN": 103, "r²SCAN": 98}, "[1 0 1]": {"HSE06": 11, "DD-r²SCAN": 13, "r²SCAN": 14}}}}, {"charge": -2, "net_spin_μB": 0, "structure_in_HSE06": {"point_group_within_0.04_Å": "m", "in_words": "One Si has 4 Ga at 2.40 to 2.52 Å, and lies 0.34 Å from a site of As, which in the perfect crystal has 4 neighbours at a mean 2.46 Å. A site of As, which in the perfect crystal has 4 neighbours at a mean 2.46 Å, is empty, with 4 Ga at 1.96 to 2.13 Å from its middle. The host's other largest moves are Ga by 0.76 Å, Ga by 0.63 Å, Ga by 0.63 Å and Ga by 0.43 Å.", "nearest_atoms_Å": ["Si -0.03 1.30 -1.30", "Ga -1.48 -2.19 2.19", "Ga 1.58 -0.31 2.28", "Ga 1.58 -2.28 0.31", "Ga -1.41 -0.19 0.19", "Ga 1.40 2.83 -0.14", "Ga 1.40 0.14 -2.83", "Ga -1.35 2.76 -2.76"]}, "Bader_charges_and_volumes_in_HSE06": "Si -0.29 e and 25.1 Å³", "elastic_dipole_eV": {"HSE06": [-1.7, -16.9, -16.9, 0.7, 0.6, -0.6], "DD-r²SCAN": [-1.6, -17.2, -17.2, 0.7, 0.7, -0.7], "r²SCAN": [-1.9, -16.9, -16.9, 0.7, 0.7, -0.7]}, "relaxation_volume_Å3": {"HSE06": -26.3, "DD-r²SCAN": -25.7, "r²SCAN": -26.3}, "relaxation_volume_with_the_Fermi_level_at_the_conduction_band_Å3": {"HSE06": -63.8, "DD-r²SCAN": -62.2, "r²SCAN": -61.8}, "slopes_of_the_formation_energy": {"meV_per_%_of_biaxial_strain": {"(0 0 1), (0 1 0)": {"HSE06": 42, "DD-r²SCAN": 40, "r²SCAN": 44}, "(1 0 0)": {"HSE06": 324, "DD-r²SCAN": 331, "r²SCAN": 322}}, "meV_per_%_of_strain_under_uniaxial_stress": {"[1 1 0], [1 0 -1]": {"HSE06": 27, "DD-r²SCAN": 27, "r²SCAN": 29}, "[1 -1 0], [1 0 1]": {"HSE06": 14, "DD-r²SCAN": 13, "r²SCAN": 14}, "[0 1 1]": {"HSE06": 152, "DD-r²SCAN": 155, "r²SCAN": 151}, "[0 1 -1]": {"HSE06": 166, "DD-r²SCAN": 171, "r²SCAN": 165}}}}], "levels": [{"transition": "(+2/0)", "above_the_valence_band_eV": {"HSE06": 0.33, "DD-r²SCAN": 0.23, "r²SCAN": 0.04}, "growth_of_its_distance_from_the_valence_band_meV_per_GPa": {"HSE06": -97, "DD-r²SCAN": -93, "r²SCAN": -95}, "growth_of_its_distance_from_the_conduction_band_meV_per_GPa": {"HSE06": 214, "DD-r²SCAN": 207, "r²SCAN": 205}}, {"transition": "(0/-2)", "above_the_valence_band_eV": {"HSE06": 1.07, "DD-r²SCAN": 1.02, "r²SCAN": 0.81}, "growth_of_its_distance_from_the_valence_band_meV_per_GPa": {"HSE06": -54, "DD-r²SCAN": -51, "r²SCAN": -52}, "growth_of_its_distance_from_the_conduction_band_meV_per_GPa": {"HSE06": 171, "DD-r²SCAN": 165, "r²SCAN": 162}}], "agreement_of_the_methods": "Each of the defect's volumes and slopes has 3 methods. Of the 29 that aren't close to zero, they agree on every sign, and their range is a median 5% of the largest size. They agree on the order of the charges' volumes.", "series_in_HSE06": {"hydrostatic_pressure": {"volume_change_%": [-1.5, 0.0, 1.5], "pressure_GPa": [1.12, 0.0, -1.04], "band_gap_eV": [1.413, 1.285, 1.158], "charge_+2": {"change_in_formation_energy_meV": [143, 0, -146], "the_same_at_the_conduction_band_meV": [399, 0, -399], "mean_distance_from_Si_to_its_4_nearest_Ga_Å": [2.372, 2.382, 2.393], "mean_distance_from_an_empty_site_of_As_to_its_neighbours_Å": [2.978, 3.01, 3.041]}, "charge_0": {"change_in_formation_energy_meV": [-70, 0, 52], "mean_distance_from_Si_to_its_4_nearest_Ga_Å": [2.371, 2.381, 2.392], "mean_distance_from_an_empty_site_of_As_to_its_neighbours_Å": [2.413, 2.454, 2.494]}, "charge_-2": {"change_in_formation_energy_meV": [-188, 0, 164], "mean_distance_from_Si_to_its_4_nearest_Ga_Å": [2.428, 2.439, 2.449], "mean_distance_from_an_empty_site_of_As_to_its_neighbours_Å": [2.037, 2.064, 2.092]}, "(+2/0)_above_the_valence_band_eV": [0.222, 0.329, 0.428], "(0/-2)_above_the_valence_band_eV": [1.008, 1.067, 1.123]}, "biaxial_strain_on_(0 0 1)_unless_another_is_named": {"strain_%": [-2.0, -1.0, 0.0, 1.0, 2.0], "stress_GPa": [-2.67, -1.29, 0.0, 1.2, 2.32], "volume_change_per_unit_strain": 1.15, "band_gap_eV": [1.392, 1.342, 1.285, 1.114, 0.947], "rise_of_the_valence_top_beyond_its_mean_slope_meV": [82, 39, 0, 72, 141], "what_spin–orbit_coupling_would_add_to_that_rise_meV": [1, 1, 0, -29, -48], "charge_+2": {"plane": ["(0 1 0)", "(0 1 0)", null, "(0 0 1)", "(0 0 1)"], "change_in_formation_energy_meV": [308, 163, 0, 16, 6], "the_same_at_the_conduction_band_meV": [523, 278, 0, -326, -669], "mean_distance_from_Si_to_its_4_nearest_Ga_Å": [2.371, 2.376, 2.382, 2.392, 2.402], "mean_distance_from_an_empty_site_of_As_to_its_neighbours_Å": [2.956, 2.983, 3.01, 3.033, 3.057]}, "charge_0": {"plane": ["(1 0 0)", "(1 0 0)", null, "(0 0 1)", "(0 0 1)"], "change_in_formation_energy_meV": [-242, -107, 0, 4, -12], "mean_distance_from_Si_to_its_4_nearest_Ga_Å": [2.363, 2.372, 2.381, 2.391, 2.4], "mean_distance_from_an_empty_site_of_As_to_its_neighbours_Å": [2.418, 2.434, 2.454, 2.487, 2.521]}, "charge_-2": {"plane": ["(1 0 0)", "(1 0 0)", null, "(0 0 1)", "(0 0 1)"], "change_in_formation_energy_meV": [-887, -420, 0, -108, -222], "mean_distance_from_Si_to_its_4_nearest_Ga_Å": [2.424, 2.432, 2.439, 2.448, 2.457], "mean_distance_from_an_empty_site_of_As_to_its_neighbours_Å": [2.039, 2.051, 2.064, 2.088, 2.113]}, "(+2/0)_above_the_valence_band_eV": [0.053, 0.194, 0.329, 0.323, 0.319], "(0/-2)_above_the_valence_band_eV": [0.744, 0.91, 1.067, 1.011, 0.962], "notes": ["At +2%, (0/-2) lies in the conduction band, so the charge -2 isn't stable in the gap there, though the supercell holds it."]}, "uniaxial_stress_along_[1 1 0]_unless_another_is_named": {"strain_%": [-1.0, 0.0, 1.0], "stress_GPa": [-1.25, 0.0, 1.19], "volume_change_per_unit_strain": 0.56, "band_gap_eV": [1.27, 1.285, 1.2], "rise_of_the_valence_top_beyond_its_mean_slope_meV": [59, 0, 34], "what_spin–orbit_coupling_would_add_to_that_rise_meV": [-24, 0, -7], "charge_+2": {"direction": ["[1 0 -1]", null, "[1 1 0]"], "change_in_formation_energy_meV": [154, 0, 4], "the_same_at_the_conduction_band_meV": [124, 0, -166], "mean_distance_from_Si_to_its_4_nearest_Ga_Å": [2.382, 2.382, 2.387], "mean_distance_from_an_empty_site_of_As_to_its_neighbours_Å": [2.997, 3.01, 3.022]}, "charge_0": {"direction": ["[0 1 -1]", null, "[0 1 1]"], "change_in_formation_energy_meV": [-108, 0, -16], "mean_distance_from_Si_to_its_4_nearest_Ga_Å": [2.377, 2.381, 2.386], "mean_distance_from_an_empty_site_of_As_to_its_neighbours_Å": [2.453, 2.454, 2.47]}, "charge_-2": {"direction": ["[0 1 -1]", null, "[1 -1 0]"], "change_in_formation_energy_meV": [-293, 0, -60], "mean_distance_from_Si_to_its_4_nearest_Ga_Å": [2.436, 2.439, 2.441], "mean_distance_from_an_empty_site_of_As_to_its_neighbours_Å": [2.056, 2.064, 2.076]}, "(+2/0)_above_the_valence_band_eV": [0.198, 0.329, 0.319], "(0/-2)_above_the_valence_band_eV": [0.975, 1.067, 1.045]}}, "run_times": ["r²SCAN relaxation and search for lower states of the perfect supercell, in the DFT code (256 atoms): 281 s on 32 vCPUs (AMD EPYC).", "r²SCAN relaxation, in the DFT code, 7 runs (255 atoms): 328 to 1,705 s each on 16 vCPUs (AMD EPYC, Intel Xeon).", "HSE06 relaxation and search for lower states of the perfect supercell, in the DFT code (256 atoms): 90 s on one H200.", "HSE06 relaxation and search for lower states, in the DFT code, 3 runs (255 atoms): 96 to 103 s each on one H100.", "HSE06 relaxations and searches for lower states under strain of the perfect supercell, in the DFT code, 9 runs (256 atoms): 166 to 315 s each on one H200.", "HSE06 relaxations and searches for lower states under strain, in the DFT code, 3 runs (255 atoms): 724 to 743 s each on one H100.", "DD-r²SCAN relaxation and search for lower states of the perfect supercell, in the DFT code (256 atoms): 122 s on one H200.", "DD-r²SCAN relaxation and search for lower states, in the DFT code, 3 runs (255 atoms): 128 to 144 s each on one H100.", "r²SCAN relaxation and search for lower states, in the DFT code, 3 runs (255 atoms): 421 to 1,757 s each on 32 vCPUs (AMD EPYC, Intel Xeon)."]}